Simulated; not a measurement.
{"property": "how strain changes a point defect's energies", "host": "4H-SiC", "formula": "SiC", "defect": "F on a site of C paired with vanadium on a site of Si", "symbol": "F_C–V_Si", "method": "Plane-wave PAW DFT, in a supercell of 400 sites with one k-point at Γ, Gaussian smearing of 0.01 eV and no symmetry, at 0 K and without vibrations, dispersion or spin–orbit coupling. Each charge starts from its own lowest site, structure and spin, which a search of many sites, rebonded shapes and random moves had found in r²SCAN and HSE06, without strain and with an older build. HSE06 relaxed the atoms to 0.005 eV/Å without strain, and to 0.01 at each strain of the series. DD-r²SCAN and r²SCAN each moved the atoms again, without strain. Each method has its own lattice and elastic constants, and its cutoff's middle is 510 eV in HSE06, 570 eV in DD-r²SCAN and 570 eV in r²SCAN. DD-r²SCAN is a dielectric-dependent global hybrid on r²SCAN, whose 15.1% of exact exchange is the inverse of r²SCAN's optical permittivity. G₀W₀ gives only the slope of the host's gap, on r²SCAN's orbitals and lattice and among 6×6×2 k-points. Each relaxed cell was searched for lower electronic states, with an open shell's net spin held. A strained one starts from the unstrained structure and magnetic order, so another form may come lower under strain. Dipoles come from the stress less the perfect supercell's, averaged over the defect's own symmetry. Charged formation energies have Kumagai and Oba's correction, with r²SCAN's static permittivity and its slope in the strain. Their dipoles take the band edge's own slope, in place of the program's estimated offset.", "known_error": "Against measurements, and as a share of their mean size, HSE06 missed the volumes of 12 dopants in Si, Ge, GaAs and diamond by 20% on average, the pressure shifts of 16 levels in Si, Ge, GaAs and InP by 19%, and the traceless dipoles of 6 defects in Si and diamond by 26%, with every clear sign right. Most of those levels' shifts are largely the band's own. No other host was checked, and so no oxide or nitride.", "definitions": "Strain and stress are positive in tension. The conventional cell's a lies along x and its b in the plane of x and y, and tensors are listed as xx, yy, zz, yz, xz and xy. The elastic dipole is minus the formation energy's slope in the strain, with the atoms' chemical potentials fixed. The relaxation volume is that energy's slope in the pressure, where 1 Å³ is 6.24 meV/GPa. It's the crystal's change of volume at a fixed number of sites. An atom's listed neighbours are only its nearest, and may leave out bonds that are over about a tenth longer. A charged defect's values depend on where its electrons go, and have the Fermi level tied to the valence band's top unless they name the conduction band. Where a strain splits either edge, dipoles and slopes take its mean, while the series takes the highest valence state and the lowest conduction one. Under biaxial strain the crystal is a film on the named plane with a free face, and under uniaxial stress a bar along the named direction with free sides, both by linear elasticity. Slopes are for the printed orientation under each equivalent plane or direction. The series takes at each sign the one that lowers the energy most, as if the defect could turn. Each charge is oriented and turned by itself, so the difference of two charges' printed slopes needn't be a level's. The values hold only for the printed form and its copies under the host's symmetry. Any form on an unlike site or along an unlike bond (basal instead of along c, or the reverse) wasn't strained, though it can lie close in energy and have slopes of the other sign.", "notes": ["By the search it can also take the charge +3 and +4, at which it wasn't strained."], "host_crystal": {"space_group": "P6_3mc", "a_b_c_Å": {"HSE06": [3.073, 3.073, 10.056], "DD-r²SCAN": [3.069, 3.069, 10.048], "r²SCAN": [3.078, 3.078, 10.077]}, "volume_per_atom_Å3": {"HSE06": 10.28, "DD-r²SCAN": 10.25, "r²SCAN": 10.33}, "bulk_modulus_GPa": {"HSE06": 232, "DD-r²SCAN": 235, "r²SCAN": 227}, "elastic_constants_in_HSE06_GPa": {"C11": 528, "C12": 115, "C13": 57, "C33": 577, "C44": 171, "C66": 207}, "band_gap_eV": {"HSE06": 3.15, "DD-r²SCAN": 3.51, "r²SCAN": 2.61}, "gap_under_pressure_meV_per_GPa": {"HSE06": 2.3, "DD-r²SCAN": 3.0, "r²SCAN": 2.3, "G₀W₀": 4.4}, "dipole_to_add_per_unit_charge_for_the_conduction_band_in_HSE06_eV": [-2.6, -2.6, 6.8, 0.0, 0.0, 0.0]}, "states": [{"charge": 2, "net_spin_μB": 2, "structure_in_HSE06": {"point_group_within_0.04_Å": "1", "in_words": "One V has 3 C at 1.99 to 2.02 Å and 1 F at 2.06 Å, and lies on a site of Si, which in the perfect crystal has 4 neighbours at a mean 1.88 Å. One F has 1 Si at 1.88 Å and 1 V at 2.06 Å, and lies 0.28 Å from a site of C, which in the perfect crystal has 4 neighbours at a mean 1.88 Å. The host's other largest moves are Si by 0.39 Å and Si by 0.37 Å. The largest moments, in μB, are 1.81 on V.", "nearest_atoms_Å": ["V 0.09 -0.99 0.25", "F -0.09 0.99 -0.25", "Si -1.66 1.79 0.40", "C 1.73 -1.95 -0.35", "C -1.56 -1.95 -0.35", "C 0.08 -0.99 2.27", "Si 1.91 1.84 0.45", "Si 0.07 0.78 -2.58"]}, "Bader_charges_and_volumes_in_HSE06": "V +1.54 e and 9.8 Å³; F -0.92 e and 11.1 Å³; the perfect host's C -2.87 e and 16.3 Å³; the perfect host's Si +2.87 e and 4.3 Å³", "elastic_dipole_eV": {"HSE06": [15.2, 15.4, 4.6, 0.0, 0.7, 0.2], "DD-r²SCAN": [15.4, 15.3, 4.7, 0.2, 0.7, 0.2], "r²SCAN": [15.2, 15.3, 4.5, 0.4, 0.6, 0.1]}, "relaxation_volume_Å3": {"HSE06": 8.1, "DD-r²SCAN": 8.0, "r²SCAN": 8.2}, "relaxation_volume_with_the_Fermi_level_at_the_conduction_band_Å3": {"HSE06": 8.8, "DD-r²SCAN": 9.0, "r²SCAN": 8.9}, "slopes_of_the_formation_energy": {"meV_per_%_of_biaxial_strain": {"(0 0 1)": {"HSE06": -298, "DD-r²SCAN": -298, "r²SCAN": -297}}, "meV_per_%_of_strain_under_uniaxial_stress": {"[1 0 0], [0 1 0]": {"HSE06": -117, "DD-r²SCAN": -118, "r²SCAN": -118}, "[1 1 0]": {"HSE06": -120, "DD-r²SCAN": -121, "r²SCAN": -121}}}}, {"charge": 0, "net_spin_μB": 2, "structure_in_HSE06": {"point_group_within_0.04_Å": "m", "in_words": "One V has 1 F at 1.94 Å and 3 C at 1.99 to 2.01 Å, and lies on a site of Si, which in the perfect crystal has 4 neighbours at a mean 1.89 Å. One F lies between the sites, with 1 Si at 1.64 Å and 1 V at 1.94 Å. A site of C, which in the perfect crystal has 4 neighbours at a mean 1.88 Å, is empty, with 2 Si at 1.90 Å, 1 V at 1.90 Å and 1 Si at 2.33 Å from its middle. The host's other largest moves are Si by 0.45 Å. The largest moments, in μB, are 1.76 on V.", "nearest_atoms_Å": ["V -0.90 0.52 0.69", "F 0.26 -0.15 -0.71", "Si 0.57 -0.33 -2.31", "Si 0.77 -2.11 0.78", "Si 2.21 0.39 0.78", "C -0.88 0.51 2.68", "C -2.53 -0.41 -0.03", "C -0.91 2.39 -0.03"]}, "Bader_charges_and_volumes_in_HSE06": "V +1.55 e and 9.5 Å³; F -0.94 e and 9.7 Å³", "elastic_dipole_eV": {"HSE06": [9.7, 2.4, 27.6, -2.6, 4.5, -6.3], "DD-r²SCAN": [10.0, 2.5, 28.4, -2.7, 4.7, -6.5], "r²SCAN": [9.4, 2.4, 27.3, -2.6, 4.5, -6.1]}, "relaxation_volume_Å3": {"HSE06": 9.2, "DD-r²SCAN": 9.3, "r²SCAN": 9.3}, "slopes_of_the_formation_energy": {"meV_per_%_of_biaxial_strain": {"(0 0 1)": {"HSE06": -66, "DD-r²SCAN": -73, "r²SCAN": -70}}, "meV_per_%_of_strain_under_uniaxial_stress": {"[1 0 0], [0 1 0]": {"HSE06": -70, "DD-r²SCAN": -74, "r²SCAN": -70}, "[1 1 0]": {"HSE06": 63, "DD-r²SCAN": 61, "r²SCAN": 56}}}}, {"charge": -1, "net_spin_μB": 3, "structure_in_HSE06": {"point_group_within_0.04_Å": "m", "in_words": "One V has 1 F at 1.97 Å, 3 C at 2.03 to 2.13 Å and 2 Si at 2.77 Å, and lies 0.33 Å from a site of Si, which in the perfect crystal has 4 neighbours at a mean 1.89 Å. One F has 1 Si at 1.61 Å and 1 V at 1.97 Å, and lies 0.82 Å from a site of C, which in the perfect crystal has 4 neighbours at a mean 1.88 Å. The host's other largest moves are Si by 0.54 Å. The largest moments, in μB, are 2.11 on V, 0.14 on Si and 0.14 on Si.", "nearest_atoms_Å": ["V -0.57 0.33 0.73", "F 0.57 -0.33 -0.73", "Si 0.65 -0.37 -2.34", "C -0.82 0.47 2.74", "C -2.43 -0.44 0.04", "C -0.83 2.33 0.04", "Si 0.66 -2.15 0.88", "Si 2.19 0.51 0.88"]}, "Bader_charges_and_volumes_in_HSE06": "V +1.43 e and 9.8 Å³; F -0.94 e and 9.6 Å³", "elastic_dipole_eV": {"HSE06": [1.7, 4.7, 35.9, -3.1, 5.4, 2.5], "DD-r²SCAN": [1.8, 5.0, 37.1, -3.2, 5.6, 2.8], "r²SCAN": [1.3, 4.7, 35.6, -3.1, 5.4, 3.0]}, "relaxation_volume_Å3": {"HSE06": 9.8, "DD-r²SCAN": 10.1, "r²SCAN": 9.9}, "relaxation_volume_with_the_Fermi_level_at_the_conduction_band_Å3": {"HSE06": 9.5, "DD-r²SCAN": 9.6, "r²SCAN": 9.5}, "slopes_of_the_formation_energy": {"meV_per_%_of_biaxial_strain": {"(0 0 1)": {"HSE06": 7, "DD-r²SCAN": 0, "r²SCAN": 4}}, "meV_per_%_of_strain_under_uniaxial_stress": {"[1 0 0], [0 1 0]": {"HSE06": 21, "DD-r²SCAN": 19, "r²SCAN": 22}, "[1 1 0]": {"HSE06": -32, "DD-r²SCAN": -39, "r²SCAN": -39}}}}], "levels": [{"transition": "(+2/0)", "notes": ["These charges' lowest forms are different centres, on unlike sites, along unlike axes or with their parts exchanged. So this level and its shifts hold only if the defect can move from one to the other."], "above_the_valence_band_eV": {"HSE06": 1.52, "DD-r²SCAN": 1.65, "r²SCAN": 1.11}, "growth_of_its_distance_from_the_valence_band_meV_per_GPa": {"HSE06": 3, "DD-r²SCAN": 4, "r²SCAN": 3}, "growth_of_its_distance_from_the_conduction_band_meV_per_GPa": {"HSE06": -1, "DD-r²SCAN": -1, "r²SCAN": -1}}, {"transition": "(0/-1)", "above_the_valence_band_eV": {"HSE06": 2.59, "DD-r²SCAN": 2.75, "r²SCAN": 2.24}, "growth_of_its_distance_from_the_valence_band_meV_per_GPa": {"HSE06": 4, "DD-r²SCAN": 4, "r²SCAN": 4}, "growth_of_its_distance_from_the_conduction_band_meV_per_GPa": {"HSE06": -2, "DD-r²SCAN": -1, "r²SCAN": -1}}], "agreement_of_the_methods": "Each of the defect's volumes and slopes has 3 methods. Of the 15 that aren't close to zero, they agree on every sign, and their range is a median 2% of the largest size. They agree on the order of the charges' volumes.", "series_in_HSE06": {"hydrostatic_pressure": {"volume_change_%": [-1.5, 0.0, 1.5], "pressure_GPa": [3.6, 0.0, -3.38], "band_gap_eV": [3.153, 3.146, 3.138], "charge_+2": {"change_in_formation_energy_meV": [175, 0, -178], "the_same_at_the_conduction_band_meV": [189, 0, -194], "mean_distance_from_V_to_its_3_nearest_C_Å": [1.992, 2.001, 2.01], "mean_distance_from_F_to_its_1_nearest_Si_Å": [1.898, 1.876, 1.86]}, "charge_0": {"change_in_formation_energy_meV": [198, 0, -201], "mean_distance_from_V_to_its_1_nearest_F_Å": [1.936, 1.942, 1.949], "mean_distance_from_F_to_its_1_nearest_Si_Å": [1.639, 1.642, 1.645]}, "charge_-1": {"change_in_formation_energy_meV": [211, 0, -215], "mean_distance_from_V_to_its_1_nearest_F_Å": [1.971, 1.973, 1.976], "mean_distance_from_F_to_its_1_nearest_Si_Å": [1.609, 1.61, 1.611]}, "(+2/0)_between_different_centres_above_the_valence_band_eV": [1.533, 1.521, 1.509], "(0/-1)_above_the_valence_band_eV": [2.604, 2.591, 2.577]}, "biaxial_strain_on_(0 0 1)": {"strain_%": [-2.0, -1.0, 0.0, 1.0, 2.0], "stress_GPa": [-13.7, -6.58, 0.0, 6.06, 11.62], "volume_change_per_unit_strain": 1.8, "band_gap_eV": [2.986, 3.073, 3.146, 3.145, 3.042], "rise_of_the_valence_top_beyond_its_mean_slope_meV": [13, 3, 0, 64, 161], "charge_+2": {"change_in_formation_energy_meV": [583, 295, 0, -182, -313], "the_same_at_the_conduction_band_meV": [263, 149, 0, -184, -521], "mean_distance_from_V_to_its_3_nearest_C_Å": [1.978, 1.99, 2.001, 2.012, 2.023], "mean_distance_from_F_to_its_1_nearest_Si_Å": [1.98, 1.924, 1.876, 1.866, 1.861]}, "charge_0": {"change_in_formation_energy_meV": [37, 43, 0, -88, -217], "mean_distance_from_V_to_its_1_nearest_F_Å": [1.97, 1.95, 1.942, 1.938, 1.936], "mean_distance_from_F_to_its_1_nearest_Si_Å": [1.625, 1.635, 1.642, 1.649, 1.656]}, "charge_-1": {"change_in_formation_energy_meV": [-102, -29, 0, -73, -215], "mean_distance_from_V_to_its_1_nearest_F_Å": [1.978, 1.974, 1.973, 1.97, 1.967], "mean_distance_from_F_to_its_1_nearest_Si_Å": [1.606, 1.608, 1.61, 1.611, 1.613]}, "(+2/0)_between_different_centres_above_the_valence_band_eV": [1.248, 1.395, 1.521, 1.568, 1.569], "(0/-1)_above_the_valence_band_eV": [2.453, 2.519, 2.591, 2.606, 2.593]}, "uniaxial_stress_along_[1 0 0]_unless_another_is_named": {"strain_%": [-1.0, 0.0, 1.0], "stress_GPa": [-5.12, 0.0, 4.87], "volume_change_per_unit_strain": 0.71, "band_gap_eV": [3.04, 3.146, 3.069], "rise_of_the_valence_top_beyond_its_mean_slope_meV": [55, 0, 50], "charge_+2": {"direction": ["[1 0 0]", null, "[1 1 0]"], "change_in_formation_energy_meV": [211, 0, -27], "the_same_at_the_conduction_band_meV": [-1, 0, -181], "mean_distance_from_V_to_its_3_nearest_C_Å": [1.995, 2.001, 2.005], "mean_distance_from_F_to_its_1_nearest_Si_Å": [1.937, 1.876, 1.871]}, "charge_0": {"direction": ["[1 1 0]", null, "[1 0 0]"], "change_in_formation_energy_meV": [-77, 0, -79], "mean_distance_from_V_to_its_1_nearest_F_Å": [1.941, 1.942, 1.939], "mean_distance_from_F_to_its_1_nearest_Si_Å": [1.642, 1.642, 1.646]}, "charge_-1": {"direction": ["[1 0 0]", null, "[1 1 0]"], "change_in_formation_energy_meV": [-83, 0, -94], "mean_distance_from_V_to_its_1_nearest_F_Å": [1.975, 1.973, 1.973], "mean_distance_from_F_to_its_1_nearest_Si_Å": [1.609, 1.61, 1.61]}, "(+2/0)_between_different_centres_above_the_valence_band_eV": [1.377, 1.521, 1.495], "(0/-1)_above_the_valence_band_eV": [2.586, 2.591, 2.576]}}, "run_times": ["HSE06 relaxation and search for lower states of the perfect supercell, in the DFT code (400 atoms): 40 s on one H200.", "HSE06 relaxation and search for lower states, in the DFT code, 3 runs (400 atoms): 62 to 72 s each on one H100.", "HSE06 relaxations and searches for lower states under strain of the perfect supercell, in the DFT code, 2 runs (400 atoms): 72 to 78 s each on one H200.", "HSE06 relaxations and searches for lower states under strain of the perfect supercell, in the DFT code, 2 runs (400 atoms): 73 to 140 s each on one H100.", "HSE06 relaxations and searches for lower states under strain, in the DFT code, 3 runs (400 atoms): 442 to 538 s each on one H100.", "DD-r²SCAN relaxation and search for lower states of the perfect supercell, in the DFT code (400 atoms): 55 s on one H200.", "DD-r²SCAN relaxation and search for lower states, in the DFT code, 3 runs (400 atoms): 93 to 101 s each on one H100.", "r²SCAN relaxation and search for lower states of the perfect supercell, in the DFT code (400 atoms): 135 s on 16 vCPUs (AMD EPYC).", "r²SCAN relaxation and search for lower states, in the DFT code, 3 runs (400 atoms): 537 to 813 s each on 16 vCPUs (AMD EPYC 9755, Intel Xeon 6975P-C, Intel Xeon Platinum 8488C)."]}